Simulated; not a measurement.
{"reaction": "Ga(CH3)3 + AlI3 → Ga(CH3)2I + Al(CH3)I2", "what": "Exchange of ligands in the gas: CH3 on Ga changes places with I on the Al of AlI3.", "about": "One reaction of two uncharged molecules in the gas. The first is a precursor for atomic layer or chemical vapour deposition, a fragment of one or the product of its earlier exchanges, and the other a co-reactant, etchant, by-product or radical that it may meet. Such reactions run where doses overlap, and are only analogues of those on a surface. The reaction was listed by rule, so the same pair may react faster in another way, and its molecules may never have been made. Each is taken as a monomer, though some, such as BH3 and many of Al's, dimerise. Formulas show which atoms are joined, and no multiple bonds.", "method": {"program": "PySCF 2.15.1, in Gaussian basis sets with density fitting. Elements beyond Kr have scalar-relativistic core potentials, and lighter ones no relativity.", "search": "The learned potential OrbMol-v2 searched each molecule's shapes, conformers and spins. It sought the path from random guesses with the bonds half made, and by drawing the free molecules together, and followed each saddle down on both sides. Isomers of one complex are taken to interconvert freely.", "structures": "The lowest few forms of each molecule and the lowest path's saddles were relaxed in ωB97X-D3(BJ), in def2-TZVP with def2-SVP on C and H. So were that path's intermediates, and the reactants' complex and the deepest one where the potential binds them by over 34 kJ/mol, in one whole spin. That functional also gave the harmonic vibrations (by finite differences), the dipoles, the Mayer bond orders and the Hirshfeld charges, whose free atoms are spherical, spin-restricted Hartree–Fock ones.", "energies": "Single points on those structures in def2-TZVPD, with no counterpoise correction. ωB97M-V is the main method, and each molecule has the spin that is lowest in it. Open shells are unrestricted, and so is a singlet saddle, pair's complex or molecule with a partly filled d shell, where ωB97X-D3(BJ) finds that lower. Those states were tested for stability only in that functional, from which the others start. The d⁰ molecules of Cr, Ru and Os were tested too, unless a doubt says otherwise, but are taken as open shells only where all four functionals prefer that by 8 kJ/mol or more, since exact exchange favours it. Other singlet molecules are restricted and untested. r²SCAN has no exact exchange, and usually puts barriers too low. Spin–orbit coupling is left out, but for the levels of free O, OH and halogen atoms, which are from separate first-order PBE0 runs in our DFT code.", "CCSD(T)": "On restricted Hartree–Fock orbitals with a frozen core, in def2-TZVPP, plus MP2's change on going to def2-QZVPP. It isn't extrapolated to a complete basis. Transition metals' outer s and p shells, and the d shells of Ga to Br and In to I, are correlated in these valence bases with no counterpoise correction, which overbinds their saddles and complexes (by up to 26 kJ/mol, or 39%, in a few tests in MP2).", "thermal_terms": "Ideal gases at 1 bar, of rigid rotors with unscaled harmonic vibrations, each in one conformer. The entropy of modes under about 100 cm⁻¹ is damped by Grimme's formula. All the methods share these terms.", "rates": "Transition-state theory from the free reactants over each saddle, with Eckart's tunnelling. That is in series with their meeting, as hard spheres 5 Å across, and with the products' parting, by detailed balance with such a meeting (or for a single product, with its falling apart at kT/h). They're forward rates, in the limit of high pressure, with any complex in a steady state. An error of 10 kJ/mol changes one eightfold at 300 °C. The shared entropies' error can be tenfold too, and isn't in the spread."}, "known_errors": ["Against measurements on small molecules, ωB97M-V missed three of our five marks. Its reaction enthalpies are off by 7 kJ/mol on average (8%) in 27 cases with no transition metal, which passed, and by 20 (24%) in 14 with one, which missed. Its 16 rates of abstraction are off threefold on average, which passed. Its 12 other rates are off twentyfold, and their changes between like cases by 106%, which missed. The worst are its only two of transition metals: Ti(NMe2)4 with NH3 is ten million times too slow, for no known reason, and Fe(CO)4 with H2, which changes spin, 20,000 times too fast. Its 20 activation energies are off by 7 kJ/mol (42%), which missed. In that order CCSD(T), which lacks that Ti case, is off by 6%, 16%, elevenfold, eightfold and 21%. Four more cases have no calculated rate. Nearly all the rates are of silanes and germanes, and none is of Mo, W, Ru, Rh or Ir, nor of an exchange between centres, a silylation, an addition to an oxo or a transfer of O.", "In 47 random cases with a rate, most of them small, a separate search from other random starts gave one over ten times higher in 1 (2%), by 300,000 times, and over ten times lower in 2.", "DFT refines only the potential's lowest saddle for a stage, unless that fails. "], "molecules": {"Ga(CH3)3": {"spin": "singlet", "reacting_bonds": ["Ga–C 1.97 Å, order 1.03"], "charges_e": ["Ga +0.52"], "dipole_D": 0.0, "symmetry_number": 6}, "AlI3": {"spin": "singlet", "reacting_bonds": ["Al–I 2.43 Å, order 1.29"], "charges_e": ["Al +0.35"], "dipole_D": 0.01, "symmetry_number": 6}, "Ga(CH3)2I": {"spin": "singlet", "reacting_bonds": ["Ga–I 2.49 Å, order 1.03"], "charges_e": ["Ga +0.47"], "dipole_D": 2.83, "symmetry_number": 2}, "Al(CH3)I2": {"spin": "singlet", "reacting_bonds": ["Al–C 1.93 Å, order 1.14"], "charges_e": ["Al +0.44"], "dipole_D": 1.76, "symmetry_number": 2}}, "reaction_enthalpy_at_298_K_kJ_mol": {"ωB97M-V": -29.2, "PW6B95-D3(BJ)": -28.1, "PBE0-D3(BJ)": -28.9, "r²SCAN-D4": -30.3, "CCSD(T)": -23.8, "range": "6.5 kJ/mol, 23% of their mean size", "signs": "agree"}, "of_which_zero_point_kJ_mol": 1.3, "reaction_entropy_at_298_K_J_mol_K": 24.6, "ωB97M-V_reaction_free_energy_at_1_bar_kJ_mol": {"100 °C": -38.6, "200 °C": -41.4, "300 °C": -44.2, "400 °C": -47.0}, "paths": [{"whole_spin": "singlet", "tries": 64, "path": "The lowest found. A lower one may exist.", "stages": [{"no_barrier": "On the potential the free reactants can fall together into an intermediate with both the old and the new bonds with no barrier. ωB97X-D3(BJ) single points at 24 places on that approach, from +3 to -131 kJ/mol over those molecules in their lowest spins, show none over 4 kJ/mol, though one between two of them wouldn't show, and that functional and basis tend to bind more than ωB97M-V does."}, {"no_barrier": "On the potential the free products can fall together into an intermediate with both the old and the new bonds with no barrier. ωB97X-D3(BJ) single points at 22 places on that approach, from +2 to -100 kJ/mol over those molecules in their lowest spins, show none over 4 kJ/mol, though one between two of them wouldn't show, and that functional and basis tend to bind more than ωB97M-V does."}], "lowest_complexes_found": [{"what": "the products' complex", "enthalpy_over_the_free_reactants_at_298_K_kJ_mol": {"ωB97M-V": -132.2, "PW6B95-D3(BJ)": -136.5, "PBE0-D3(BJ)": -139.6, "r²SCAN-D4": -131.2, "range": "8.4 kJ/mol, 6% of their mean size", "signs": "agree"}, "entropy_at_298_K_J_mol_K": -170.1, "parting": ["Ga–C 4.42 Å, order 0.00", "Al–I 2.61 Å, order 0.73"], "forming": ["Ga–I 2.70 Å, order 0.53", "Al–C 1.93 Å, order 1.17"], "other_bonds_between_the_two": ["Ga–I 2.70 Å, order 0.53"], "charge_on_the_first_reactants_atoms_e": -0.05}, {"what": "an intermediate with both the old and the new bonds", "enthalpy_over_the_free_reactants_at_298_K_kJ_mol": {"ωB97M-V": -89.4, "PW6B95-D3(BJ)": -93.3, "PBE0-D3(BJ)": -96.6, "r²SCAN-D4": -90.2, "range": "7.2 kJ/mol, 8% of their mean size", "signs": "agree"}, "entropy_at_298_K_J_mol_K": -179.2, "parting": ["Ga–C 2.27 Å, order 0.39", "Al–I 2.59 Å, order 0.77"], "forming": ["Ga–I 2.68 Å, order 0.51", "Al–C 2.04 Å, order 0.83"], "other_bonds_between_the_two": ["Ga–Al 2.85 Å, order 0.14"], "charge_on_the_first_reactants_atoms_e": 0.12}, {"what": "the reactants' complex", "enthalpy_over_the_free_reactants_at_298_K_kJ_mol": {"ωB97M-V": -40.9, "PW6B95-D3(BJ)": -41.2, "PBE0-D3(BJ)": -46.0, "r²SCAN-D4": -38.8, "range": "7.2 kJ/mol, 17% of their mean size", "signs": "agree"}, "entropy_at_298_K_J_mol_K": -148.4, "parting": ["Ga–C 2.03 Å, order 0.83", "Al–I 2.47 Å, order 1.16"], "forming": ["Ga–I 5.34 Å, order 0.00", "Al–C 2.25 Å, order 0.54"], "charge_on_the_first_reactants_atoms_e": 0.3}]}], "rates": {"no_saddle": "The methods enter only by the reaction's free energy, so their agreement says nothing of the rate's error.", "°C": [100, 200, 300, 400], "log10_rate_constant_cm3_per_molecule_and_s": {"hard spheres": [-9.6, -9.6, -9.5, -9.5]}, "ωB97M-V_log10_chance_per_collision": [0.0, 0.0, 0.0, 0.0], "ωB97M-V_limited_at_300_°C_by": "the reactants' meeting, so this is only a ceiling, and the need to line up can make the real rate far lower"}, "run_times": ["search over shapes, conformers and spins, with the learned potential OrbMol-v2, 4 runs (4 to 13 atoms): 13 to 19 s each on 4 vCPUs (AMD EPYC, Intel Xeon).", "ωB97X-D3(BJ) relaxations and vibrations, and single points in four functionals, in PySCF (13 atoms): 341 s on 4 vCPUs (Intel Xeon).", "ωB97X-D3(BJ) relaxations and vibrations, and single points in four functionals, in PySCF, 3 runs (4 to 10 atoms): 127 to 193 s each on 8 vCPUs (AMD EPYC).", "search for a reaction's path, with the learned potential OrbMol-v2 (17 atoms): 592 s on 16 vCPUs (AMD EPYC).", "ωB97X-D3(BJ) single points along a path, in PySCF, 2 runs (17 atoms): 494 to 621 s each on 16 vCPUs (AMD EPYC).", "ωB97X-D3(BJ) relaxation of a complex, its vibrations, and single points in four functionals, in PySCF, 3 runs (17 atoms): 1,334 to 1,769 s each on 16 vCPUs (AMD EPYC).", "CCSD(T) in a triple-zeta basis, and MP2 in that and a quadruple-zeta one, in PySCF, 3 runs (4 to 13 atoms): 268 to 567 s each on 8 vCPUs (AMD EPYC, Intel Xeon).", "CCSD(T) in a triple-zeta basis, and MP2 in that and a quadruple-zeta one, in PySCF (10 atoms): 614 s on 16 vCPUs (AMD EPYC)."]}